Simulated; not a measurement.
{"material": "I4₁md NbP(103) on P4/nmm PrSF(001)", "family": "metals on semiconductors and insulators", "design": {"substrate": "PrSF", "film": "NbP", "fit": 1}, "method": "One abrupt interface between two stoichiometric slabs in vacuum, at 0 K, with the film strained to the substrate. Indices are on the axes of each space group's standard setting. Each crystal was relaxed beforehand in r²SCAN+rVV10 in VASP. The learned potential PET-MAD ranked its faces and endings, and with D3 chose the arrangement, and but for magnetic metals and some other magnets set the film's thinning and inner displacements and each slab's far face, which DFT holds as they are. r²SCAN+rVV10 in our DFT code (PAW, 480 eV, dipole correction) relaxed up to 6 Å on each side of the interface, and the same atoms of each slab alone, for up to three pairs of endings. The values are those of the pair with the highest work of separation less the cost of its two cuts, which is the potential's less what the bare slabs gain in DFT. Band edges are those of the unstrained bulk crystals in HSE06, plus any spin–orbit shift from r²SCAN in VASP, lined up by the atoms' potentials in each slab's middle, and followed to the interface along any field there.", "check_against_measurements": {"summary": "The barriers were compared with published measurements on 249 pairs, whatever face was measured and with a pair's two barriers related by its measured gap, and were 0.45 eV off for electrons and 0.53 for holes (root mean square), with the largest misses on wide gaps. Their differences between two substrates under one metal beat predicting none, though for electrons only narrowly without the gaps of over 5 eV, but those between two metals on one substrate didn't: they were 0.44 eV off against 0.38, though 70% of those measured at 0.2 eV or more had the right sign. The works were compared with those of 62 pairs, mostly from liquid drops on ceramics or glass and then raised by 28% (the median by which the solid metals' calculated surface energies exceed their liquids' measured surface tensions), and were 0.76 J/m² too high on average, most of all on nitrides, SiC and diamond, and their differences were worse than predicting none (1.04 against 0.54 J/m²). The dipole is unchecked. Where two metals' barriers were calculated to differ by 0.65 eV or more, the measured difference was typically a third of that, so a ranking of metals is the calculation's, and may not hold in real contacts. The 25 electron barriers that were calculated at 0.6 eV or less, with 1.5 eV or more for holes, were 0.5 eV too low on average. About a fifth of the library was added after this comparison: most of its magnets, ordered alloys and semimetals, every crystal of over 24 atoms, and those with Pr, Nd or a noble gas. Eleven electron barriers with those metals, seven of them Cr's, were then 0.77 eV off, or 0.43 without Cr on BN, which was 2.2 eV too low. Three more were stopped unfinished.", "properties": {"electron barrier": {"bar": "missed, with an error in a change of substrate of 0.63 eV, against a bar of 0.40 and 1.31 for predicting no change", "least_change_taken_as_resolved": "0.65 eV"}, "hole barrier": {"bar": "missed, with an error in a change of substrate of 0.80 eV, against a bar of 0.40 and 1.71 for predicting no change", "least_change_taken_as_resolved": "0.8 eV"}}, "failed": {"a barrier's change between two metals on one substrate": "an error of 0.44 eV, against a bar of 0.40 and 0.38 for predicting no change", "work of separation": "an error in a change of 1.04 J/m², against a bar of 0.45 and 0.54 for predicting no change"}}, "known_limit": "Against measurements of liquid metals on crystals with a gap, this method's works of separation did worse than predicting no change. They are those of ideal, clean faces, and can be many times the measured ones, above all on diamond, SiC and nitrides.", "warnings": ["The 4f electrons of Pr are held in the core, as for a trivalent atom, by pslibrary's PAW files with an added f projector that was set by agreement with VASP.", "In real PrSF, 4f levels can lie inside this gap, which may then be narrower, and neither code has them.", "Nothing tests how far the two crystals would react in time, or whether this interface could be grown. Other faces, endings or oxygen contents can give very different values."], "caution": "Some of these results are doubtful; see the notes after them.", "substrate": {"formula": "PrSF", "space_group": "P4/nmm", "lattice_lengths_A": [3.972, 3.972, 6.928], "face": "(001)", "cells_in_the_ending": 1, "outer_planes_before_relaxing": "S, Pr at 0.8 Å, F₂ at 2.4 Å", "on_the_relaxed_bare_face": "each element's outermost atom lies at a depth of 0.0 Å for S, 0.9 Å for Pr and 2.5 Å for F", "hse06_gap_eV": 2.08, "r2scan_rvv10_gap_without_spin_orbit_coupling_eV": 1.63, "spin_orbit_coupling_included": true, "bare_ionisation_energy_eV": 6.92, "bare_electron_affinity_eV": 4.84}, "film": {"formula": "NbP", "space_group": "I4_1md", "lattice_lengths_A": [3.334, 3.334, 11.399], "face": "(103)", "cells_in_the_ending": 1, "outer_planes_before_relaxing": "P, NbP at 0.6 Å, Nb at 1.3 Å, P at 2.5 Å", "on_the_relaxed_bare_face": "each element's outermost atom lies at a depth of 0.0 Å for P and 0.7 Å for Nb", "note": "The lattice lengths are the unstrained crystal's, and the bare levels the strained film's.", "bare_work_function_eV": 4.96}, "fit": "5 cells of NbP(103) on 8 of PrSF(001), with [3-1-1] along [100], in 126.2 Å² and 244 atoms; the film is strained by +2.5% and −2.6% in the plane and +0.4% along its normal", "values": {"electron_barrier_eV": -0.08, "hole_barrier_eV": 2.16, "work_of_separation_J_per_m2": 0.65, "shortest_distance_across_A": 2.21, "interface_dipole_eV": 0.2}, "standard_errors": {"electron_barrier_eV": 0.2, "hole_barrier_eV": 0.2, "interface_dipole_eV": 0.2}, "definitions": {"electron_barrier_eV": "The substrate's conduction edge less the Fermi level.", "hole_barrier_eV": "The Fermi level less the substrate's valence edge.", "work_of_separation_J_per_m2": "The energy to part the interface into two relaxed slabs, with the film still strained.", "shortest_distance_across_A": "The shortest distance between an atom of the substrate and one of the film.", "interface_dipole_eV": "How far joining raises the film's levels against the substrate's, from where a common vacuum level puts them.", "standard_errors": "Rough allowances for tied endings, a field in a slab, charge in r²SCAN's bands or a semimetal's gap on the k-mesh. They aren't statistical, and leave out the method's own error."}, "search": ["the learned potential PET-MAD, with D3's dispersion, relaxed 32 placings, and has a work of separation of 0.76 J/m² for this one", "PrSF ends, before relaxing and in one cell of its face, in S, Pr at 0.8 Å, F₂ at 2.4 Å", "NbP ends, before relaxing and in one cell of its face, in P, NbP at 0.6 Å, Nb at 1.3 Å, P at 2.5 Å", "the potential has no spin, and was given La in place of Pr"], "other_endings": [], "bonding": "shortest distance across 2.21 Å (P–S, the film's atom first); contacts within 1.17 times their covalent radii and 0.7 Å of both atoms' shortest: P–S 1.6 per nm² at 2.21–2.45 Å, Nb–S 5.5 per nm² at 2.59–3.04 Å, P–Pr 4.8 per nm² at 2.93–3.56 Å, Nb–Pr 1.6 per nm² at 4.04–4.22 Å", "structure": {"cell_A": [[-7.944, 0.0, 0.0], [-3.972, -15.888, 0.0], [0.0, 0.0, 46.08]], "symbols": "S Pr F F Pr S S Pr F F Pr S S Pr F F Pr S S Pr F F Pr S S Pr F F Pr S S Pr F F Pr S S Pr F F Pr S S Pr F F Pr S S Pr F F Pr S S Pr F F Pr S S Pr F F Pr S S Pr F F Pr S S Pr F F Pr S S Pr F F Pr S S Pr F F Pr S S Pr F F Pr S S Pr F F Pr S S Pr F F Pr S S Pr F F Pr S S Pr F F Pr S S Pr F F Pr S S Pr F F Pr S S Pr F F Pr S S Pr F F Pr S Nb Nb P P Nb Nb P P Nb Nb P P Nb Nb P P Nb Nb P P Nb Nb P P Nb Nb P P Nb Nb P P Nb Nb P P Nb Nb P P Nb Nb P P Nb Nb P P Nb Nb P P Nb Nb P P Nb Nb P P Nb Nb P P Nb Nb P P Nb Nb P P Nb Nb P P Nb Nb P P Nb Nb P P Nb Nb P P Nb Nb P P Nb Nb P P Nb Nb P P", "substrate_atoms": 144, "positions_from_the_learned_potential_A": [[-5.95, -11.92, 7.07], [-7.94, -9.94, 8.0], [-7.94, -11.92, 9.64], [-5.95, -9.93, 9.64], [-5.96, -11.92, 11.27], [-7.94, -9.93, 12.13], [-5.96, -11.92, 14.21], [-7.94, -9.93, 15.05], [-7.94, -11.92, 16.64], [-5.96, -9.93, 16.64], [-5.96, -11.92, 18.22], [-7.94, -9.93, 19.06], [-5.96, -11.92, 21.14], [-7.96, -9.92, 21.95], [-8.02, -11.85, 23.59], [-5.99, -9.91, 23.63], [-6.15, -11.85, 25.22], [-8.03, -9.92, 26.21], [-5.95, -7.94, 7.07], [-7.94, -5.96, 8.0], [-7.94, -7.95, 9.64], [-5.95, -5.96, 9.64], [-5.96, -7.95, 11.27], [-7.94, -5.96, 12.13], [-5.96, -7.94, 14.21], [-7.94, -5.96, 15.05], [-7.94, -7.94, 16.64], [-5.96, -5.96, 16.64], [-5.96, -7.94, 18.22], [-7.94, -5.96, 19.06], [-5.96, -7.94, 21.14], [-7.91, -5.96, 21.97], [-7.91, -7.97, 23.61], [-5.87, -5.94, 23.67], [-5.95, -7.96, 25.26], [-7.78, -6.06, 26.12], [-5.95, -3.97, 7.07], [-7.94, -1.99, 8.0], [-7.94, -3.98, 9.64], [-5.95, -1.99, 9.64], [-5.96, -3.97, 11.27], [-7.94, -1.99, 12.13], [-5.96, -3.97, 14.21], [-7.94, -1.99, 15.05], [-7.94, -3.97, 16.64], [-5.96, -1.99, 16.64], [-5.96, -3.97, 18.22], [-7.94, -1.99, 19.06], [-5.96, -3.97, 21.14], [-7.91, -1.99, 21.97], [-7.81, -3.97, 23.67], [-5.87, -1.99, 23.77], [-5.8, -4.03, 25.35], [-7.81, -1.95, 26.04], [-9.93, -11.92, 7.07], [-3.97, -9.94, 8.0], [-3.97, -11.92, 9.64], [-9.93, -9.93, 9.64], [-9.93, -11.92, 11.27], [-3.97, -9.93, 12.13], [-9.93, -11.92, 14.21], [-3.97, -9.93, 15.05], [-3.97, -11.92, 16.64], [-9.93, -9.93, 16.64], [-9.93, -11.92, 18.22], [-3.97, -9.93, 19.06], [-9.93, -11.92, 21.14], [-3.99, -9.93, 21.97], [-4.05, -11.93, 23.74], [-9.98, -9.96, 23.65], [-10.03, -11.88, 25.28], [-4.08, -9.83, 26.16], [-9.93, -7.94, 7.07], [-3.97, -5.96, 8.0], [-3.97, -7.95, 9.64], [-1.98, -5.96, 9.64], [-9.93, -7.95, 11.27], [-3.97, -5.96, 12.13], [-1.99, -7.94, 14.21], [-3.97, -5.96, 15.05], [-3.97, -7.94, 16.64], [-1.99, -5.96, 16.64], [-1.99, -7.94, 18.22], [-3.97, -5.96, 19.06], [-1.99, -7.94, 21.14], [-3.96, -5.97, 21.97], [-3.98, -7.94, 23.62], [-1.92, -5.98, 23.59], [-9.91, -7.96, 25.17], [-3.81, -5.97, 26.13], [-1.98, -3.97, 7.07], [-3.97, -1.99, 8.0], [-3.97, -3.98, 9.64], [-1.98, -1.99, 9.64], [-1.99, -3.97, 11.27], [-3.97, -1.99, 12.13], [-1.99, -3.97, 14.21], [-3.97, -1.99, 15.05], [-3.97, -3.97, 16.64], [-1.99, -1.99, 16.64], [-1.99, -3.97, 18.22], [-3.97, -1.99, 19.06], [-1.99, -3.97, 21.14], [-3.96, -2.01, 21.97], [-3.93, -3.99, 23.67], [-1.91, -2.0, 23.59], [-1.84, -4.05, 25.18], [-3.57, -2.1, 26.24], [-1.98, -0.0, 7.07], [-7.94, -13.91, 8.0], [-3.97, -0.0, 9.64], [-5.95, -13.91, 9.64], [-1.99, -0.0, 11.27], [-7.94, -13.9, 12.13], [-1.99, 0.0, 14.21], [-7.94, -13.9, 15.05], [-3.97, 0.0, 16.64], [-5.96, -13.9, 16.64], [-1.99, 0.0, 18.22], [-7.94, -13.9, 19.06], [-1.99, 0.0, 21.14], [-7.97, -13.89, 21.98], [-4.02, -0.06, 23.64], [-5.97, -13.89, 23.6], [-6.03, -15.88, 25.13], [-8.07, -13.84, 25.9], [-5.95, -0.0, 7.07], [-3.97, -13.91, 8.0], [-7.94, -0.0, 9.64], [-9.93, -13.91, 9.64], [-5.96, -0.0, 11.27], [-3.97, -13.9, 12.13], [-5.96, 0.0, 14.21], [-3.97, -13.9, 15.05], [0.0, 0.0, 16.64], [-9.93, -13.9, 16.64], [-5.96, 0.0, 18.22], [-3.97, -13.9, 19.06], [-5.96, 0.0, 21.14], [-4.0, -13.89, 21.96], [-11.89, -15.84, 23.73], [-10.12, -13.91, 23.71], [-9.89, -15.83, 25.32], [-4.73, -13.89, 26.54], [-9.14, -7.96, 38.91], [-4.54, -7.18, 38.52], [-6.9, -6.81, 39.01], [-2.41, -5.99, 38.18], [-7.1, -8.4, 36.91], [-2.37, -7.69, 36.21], [-4.91, -7.21, 36.15], [-8.1, -6.5, 35.58], [-4.11, -5.7, 34.3], [-8.14, -8.17, 33.68], [-2.7, -7.68, 33.68], [-5.94, -6.98, 33.05], [-1.96, -6.18, 31.78], [-5.21, -5.47, 31.15], [-8.47, -8.16, 31.11], [-3.79, -7.44, 30.5], [-7.76, -6.61, 29.16], [-3.13, -5.9, 28.64], [-5.62, -5.39, 28.67], [-9.71, -7.89, 28.14], [-9.93, -11.13, 38.91], [-5.34, -10.36, 38.52], [-7.69, -9.99, 39.01], [-3.21, -9.17, 38.18], [-7.9, -11.58, 36.91], [-3.16, -10.86, 36.21], [-5.7, -10.38, 36.15], [-8.9, -9.67, 35.58], [-4.9, -8.88, 34.3], [-8.93, -11.34, 33.68], [-3.5, -10.86, 33.68], [-6.73, -10.13, 33.05], [-2.71, -9.34, 31.78], [-5.97, -8.64, 31.12], [-9.21, -11.29, 31.16], [-4.53, -10.62, 30.55], [-8.41, -9.83, 29.15], [-3.8, -9.18, 28.66], [-6.27, -8.55, 28.61], [-10.33, -11.21, 28.18], [-10.73, -14.31, 38.91], [-6.13, -13.54, 38.52], [-8.49, -13.17, 39.01], [-4.0, -12.35, 38.18], [-8.69, -14.76, 36.91], [-3.96, -14.04, 36.21], [-6.5, -13.56, 36.15], [-9.69, -12.85, 35.58], [-5.7, -12.05, 34.3], [-9.72, -14.52, 33.68], [-4.29, -14.04, 33.68], [-7.52, -13.31, 33.06], [-3.46, -12.52, 31.8], [-6.72, -11.8, 31.16], [-10.01, -14.52, 31.2], [-5.31, -13.77, 30.66], [-9.11, -13.01, 29.34], [-4.49, -12.41, 28.76], [-6.96, -11.85, 28.64], [-10.87, -14.32, 28.26], [-7.55, -1.6, 38.91], [-2.96, -0.83, 38.52], [-5.31, -0.46, 39.01], [-4.8, -15.53, 38.18], [-5.51, -2.05, 36.91], [-0.78, -1.33, 36.21], [-3.32, -0.85, 36.15], [-6.52, -0.14, 35.58], [-6.49, -15.23, 34.3], [-6.55, -1.81, 33.68], [-1.11, -1.33, 33.68], [-4.35, -0.61, 33.07], [-4.29, -15.72, 31.8], [-7.51, -15.0, 31.19], [-6.9, -1.85, 31.21], [-2.17, -1.09, 30.57], [-6.07, -0.35, 29.37], [-5.29, -15.33, 28.8], [-7.8, -15.11, 28.67], [-8.13, -1.53, 28.15], [-8.35, -4.78, 38.91], [-3.75, -4.0, 38.52], [-6.1, -3.63, 39.01], [-1.62, -2.81, 38.18], [-6.31, -5.23, 36.91], [-1.57, -4.51, 36.21], [-4.12, -4.03, 36.15], [-7.31, -3.32, 35.58], [-3.31, -2.52, 34.3], [-7.34, -4.99, 33.68], [-1.91, -4.5, 33.68], [-5.15, -3.8, 33.07], [-1.16, -3.01, 31.8], [-4.4, -2.29, 31.19], [-7.72, -5.04, 31.17], [-3.02, -4.26, 30.53], [-7.04, -3.49, 29.35], [-2.45, -2.66, 28.68], [-4.91, -2.42, 28.72], [-9.03, -4.56, 28.15]], "relaxed_positions_A": [[-5.95, -11.92, 7.07], [-7.94, -9.94, 8.0], [-7.94, -11.92, 9.64], [-5.95, -9.93, 9.64], [-5.96, -11.92, 11.27], [-7.94, -9.93, 12.13], [-5.96, -11.92, 14.21], [-7.94, -9.93, 15.05], [-7.94, -11.92, 16.64], [-5.96, -9.93, 16.64], [-5.96, -11.92, 18.22], [-7.94, -9.93, 19.06], [-5.96, -11.92, 21.14], [-7.96, -9.93, 21.96], [-8.01, -11.84, 23.52], [-5.99, -9.92, 23.57], [-6.14, -11.86, 25.15], [-8.03, -9.93, 26.11], [-5.95, -7.94, 7.07], [-7.94, -5.96, 8.0], [-7.94, -7.95, 9.64], [-5.95, -5.96, 9.64], [-5.96, -7.95, 11.27], [-7.94, -5.96, 12.13], [-5.96, -7.94, 14.21], [-7.94, -5.96, 15.05], [-7.94, -7.94, 16.64], [-5.96, -5.96, 16.64], [-5.96, -7.94, 18.22], [-7.94, -5.96, 19.06], [-5.96, -7.94, 21.14], [-7.91, -5.96, 21.97], [-7.92, -7.98, 23.55], [-5.89, -5.95, 23.6], [-5.97, -7.97, 25.17], [-7.82, -6.08, 26.04], [-5.95, -3.97, 7.07], [-7.94, -1.99, 8.0], [-7.94, -3.98, 9.64], [-5.95, -1.99, 9.64], [-5.96, -3.97, 11.27], [-7.94, -1.99, 12.13], [-5.96, -3.97, 14.21], [-7.94, -1.99, 15.05], [-7.94, -3.97, 16.64], [-5.96, -1.99, 16.64], [-5.96, -3.97, 18.22], [-7.94, -1.99, 19.06], [-5.96, -3.97, 21.14], [-7.91, -1.98, 21.98], [-7.83, -3.99, 23.61], [-5.88, -2.0, 23.66], [-5.81, -4.04, 25.24], [-7.8, -2.0, 25.93], [-9.93, -11.92, 7.07], [-3.97, -9.94, 8.0], [-3.97, -11.92, 9.64], [-9.93, -9.93, 9.64], [-9.93, -11.92, 11.27], [-3.97, -9.93, 12.13], [-9.93, -11.92, 14.21], [-3.97, -9.93, 15.05], [-3.97, -11.92, 16.64], [-9.93, -9.93, 16.64], [-9.93, -11.92, 18.22], [-3.97, -9.93, 19.06], [-9.93, -11.92, 21.14], [-3.99, -9.94, 21.98], [-4.05, -11.92, 23.66], [-9.99, -9.97, 23.59], [-10.04, -11.89, 25.23], [-4.12, -9.86, 26.07], [-9.93, -7.94, 7.07], [-3.97, -5.96, 8.0], [-3.97, -7.95, 9.64], [-1.98, -5.96, 9.64], [-9.93, -7.95, 11.27], [-3.97, -5.96, 12.13], [-1.99, -7.94, 14.21], [-3.97, -5.96, 15.05], [-3.97, -7.94, 16.64], [-1.99, -5.96, 16.64], [-1.99, -7.94, 18.22], [-3.97, -5.96, 19.06], [-1.99, -7.94, 21.14], [-3.96, -5.97, 21.97], [-3.99, -7.95, 23.56], [-1.92, -5.98, 23.54], [-9.91, -7.97, 25.1], [-3.83, -5.98, 26.01], [-1.98, -3.97, 7.07], [-3.97, -1.99, 8.0], [-3.97, -3.98, 9.64], [-1.98, -1.99, 9.64], [-1.99, -3.97, 11.27], [-3.97, -1.99, 12.13], [-1.99, -3.97, 14.21], [-3.97, -1.99, 15.05], [-3.97, -3.97, 16.64], [-1.99, -1.99, 16.64], [-1.99, -3.97, 18.22], [-3.97, -1.99, 19.06], [-1.99, -3.97, 21.14], [-3.96, -2.0, 21.98], [-3.95, -4.0, 23.59], [-1.9, -2.0, 23.54], [-1.86, -4.05, 25.1], [-3.67, -2.06, 26.07], [-1.98, -0.0, 7.07], [-7.94, -13.91, 8.0], [-3.97, -0.0, 9.64], [-5.95, -13.91, 9.64], [-1.99, -0.0, 11.27], [-7.94, -13.9, 12.13], [-1.99, 0.0, 14.21], [-7.94, -13.9, 15.05], [-3.97, 0.0, 16.64], [-5.96, -13.9, 16.64], [-1.99, 0.0, 18.22], [-7.94, -13.9, 19.06], [-1.99, 0.0, 21.14], [-7.97, -13.89, 22.01], [-4.01, -0.05, 23.58], [-5.96, -13.9, 23.53], [-6.0, -15.89, 25.1], [-8.04, -13.83, 25.82], [-5.95, -0.0, 7.07], [-3.97, -13.91, 8.0], [-7.94, -0.0, 9.64], [-9.93, -13.91, 9.64], [-5.96, -0.0, 11.27], [-3.97, -13.9, 12.13], [-5.96, 0.0, 14.21], [-3.97, -13.9, 15.05], [0.0, 0.0, 16.64], [-9.93, -13.9, 16.64], [-5.96, 0.0, 18.22], [-3.97, -13.9, 19.06], [-5.96, 0.0, 21.14], [-4.0, -13.89, 21.97], [-11.9, -15.85, 23.65], [-10.11, -13.92, 23.65], [-9.88, -15.84, 25.22], [-4.53, -13.83, 26.33], [-9.13, -7.93, 38.82], [-4.54, -7.16, 38.43], [-6.89, -6.79, 38.92], [-2.41, -5.97, 38.09], [-7.09, -8.38, 36.82], [-2.36, -7.66, 36.12], [-4.9, -7.18, 36.06], [-8.1, -6.47, 35.49], [-4.1, -5.68, 34.21], [-8.13, -8.14, 33.59], [-2.69, -7.66, 33.59], [-5.95, -6.96, 32.95], [-1.95, -6.17, 31.68], [-5.21, -5.43, 31.04], [-8.47, -8.14, 30.99], [-3.79, -7.42, 30.43], [-7.8, -6.57, 29.05], [-3.19, -5.87, 28.56], [-5.68, -5.35, 28.55], [-9.76, -7.87, 28.02], [-9.93, -11.11, 38.82], [-5.33, -10.34, 38.43], [-7.68, -9.97, 38.92], [-3.2, -9.15, 38.09], [-7.89, -11.56, 36.82], [-3.15, -10.84, 36.12], [-5.7, -10.36, 36.06], [-8.89, -9.65, 35.49], [-4.89, -8.85, 34.21], [-8.92, -11.32, 33.59], [-3.49, -10.84, 33.59], [-6.73, -10.12, 32.96], [-2.71, -9.32, 31.67], [-5.98, -8.61, 31.01], [-9.2, -11.28, 31.04], [-4.52, -10.6, 30.44], [-8.39, -9.82, 29.03], [-3.83, -9.15, 28.54], [-6.29, -8.48, 28.5], [-10.34, -11.2, 28.11], [-10.72, -14.29, 38.82], [-6.12, -13.51, 38.43], [-8.48, -13.14, 38.92], [-4.0, -12.32, 38.09], [-8.68, -14.74, 36.82], [-3.95, -14.02, 36.12], [-6.49, -13.54, 36.06], [-9.68, -12.83, 35.49], [-5.69, -12.03, 34.21], [-9.72, -14.5, 33.59], [-4.28, -14.01, 33.59], [-7.53, -13.29, 32.98], [-3.46, -12.5, 31.7], [-6.72, -11.79, 31.05], [-10.01, -14.51, 31.09], [-5.3, -13.77, 30.57], [-9.09, -13.04, 29.2], [-4.5, -12.41, 28.64], [-6.96, -11.86, 28.53], [-10.88, -14.35, 28.12], [-7.54, -1.58, 38.82], [-2.95, -0.8, 38.43], [-5.3, -0.43, 38.92], [-4.79, -15.5, 38.09], [-5.51, -2.03, 36.82], [-0.77, -1.31, 36.12], [-3.31, -0.83, 36.06], [-6.51, -0.12, 35.49], [-6.48, -15.21, 34.21], [-6.54, -1.79, 33.59], [-1.11, -1.3, 33.59], [-4.36, -0.59, 33.0], [-4.28, -15.7, 31.71], [-7.51, -14.97, 31.1], [-6.9, -1.83, 31.12], [-2.17, -1.07, 30.51], [-6.04, -0.37, 29.24], [-5.28, -15.31, 28.66], [-7.79, -15.16, 28.59], [-8.18, -1.48, 28.05], [-8.34, -4.76, 38.82], [-3.74, -3.98, 38.43], [-6.09, -3.61, 38.92], [-1.61, -2.79, 38.09], [-6.3, -5.2, 36.82], [-1.57, -4.49, 36.12], [-4.11, -4.0, 36.06], [-7.3, -3.3, 35.49], [-3.3, -2.5, 34.21], [-7.33, -4.97, 33.59], [-1.9, -4.48, 33.59], [-5.16, -3.79, 32.98], [-1.16, -2.99, 31.71], [-4.38, -2.26, 31.12], [-7.72, -5.01, 31.06], [-3.02, -4.25, 30.48], [-7.09, -3.46, 29.22], [-2.47, -2.6, 28.61], [-4.91, -2.47, 28.67], [-9.12, -4.53, 28.04]], "largest_force_eV_per_A": 0.033}, "notes_on_the_results": {"warnings": ["The Fermi level has reached r²SCAN's own conduction band, whose carriers hold it back, so the barriers are less sure. The edges are read just behind the relaxed atoms.", "A negative barrier's size isn't reliable, since the edges were corrected after the charge had settled, and the k-mesh misses the band's extremum. It means that there is little or no barrier, and that the other is about the gap."]}, "run_times": ["structure search with the learned potential PET-MAD and D3 (244 atoms): 201 s on 16 vCPUs (Intel Xeon).", "r²SCAN+rVV10 potentials and edges of a bulk crystal in our DFT code (6 atoms): 6 s on 16 vCPUs (Intel Xeon).", "HSE06 band edges of a bulk crystal in our DFT code (6 atoms): 21 s on 16 vCPUs (Intel Xeon).", "r²SCAN+rVV10 relaxation of a slab in our DFT code, 3 runs (100 to 244 atoms): 118 to 1,315 s each on 16 vCPUs (AMD EPYC, Intel Xeon).", "r²SCAN+rVV10 single point of a slab in our DFT code (244 atoms): 283 s on 60 vCPUs (Intel Xeon).", "r²SCAN+rVV10 single point of a slab in our DFT code, 2 runs (100 to 144 atoms): 74 to 142 s each on 16 vCPUs (Intel Xeon)."]}